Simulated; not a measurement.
{"formula": "BaLa5S8", "space_group": "I-4", "property": "orbital make-up of the electronic states", "method": {"name": "r²SCAN, with Löwdin's projections of the states", "program": "our DFT code", "known_error": "In our tests on 61 crystals, our DFT code and VASP agreed within 0.05 eV on a centre and 1 point on a share nine times in ten, but another choice of orbitals often changes a share by 10 to 60% of itself, and typically moves a centre by 0.1 eV, or by 0.3 for an early metal's d and 0.7 for a metal's p."}, "notes": ["Our DFT code projects the states on free atoms' orbitals, made orthogonal by Löwdin's method, and our own script averages over energy, so counts and shares are approximate.", "A shell's centre is the mean energy of the middle 80% of its filled states, over all its element's atoms, and its marks are the means around their 10% and 90% points. Its count includes its share of the bonds, so a formally empty shell has one too.", "Energies are from the Fermi level, and states are counted down to −12 eV, or −17 for Ba 5p, La 5d and S 3p. A shell may have gaps between its marks, so its centre is a mean and needn't be a level. Weight in a distant band can pull a mark far out, and the centre too.", "Densities of states are of both spins, and are converged to about 5%, except beside narrow peaks and in dips. Those at the Fermi level are averaged over about 0.1 eV, so beside a steep edge they take in its tail.", "The rest of the states lies in shells that aren't named, such as most elements' outer s, or in no orbital, as between the atoms. Most metals' empty p shells aren't projected on, so their neighbours' counts and shares take in part of that weight.", "The empty d shell of Ba is projected on for the shares, and not for the counts.", "The d shells of Ba and La are wide enough to take in part of the neighbours' states, so their weight in the filled states and at the Fermi level can be too high.", "The f shell of La is empty in the free atom, so its count is mixed in from other states, and its weight in the filled states and at the Fermi level depends much on the projection.", "These states are calculated without spin–orbit coupling, which would split Ba 5p."], "structure": {"cell": {"a": 8.878, "c": 8.812}, "sites": [["Ba", "2a", 0, 0, 0], ["La", "2c", 0, 0.5, 0.25], ["La", "8g", 0.1272, 0.2509, 0.6275], ["S", "8g", 0.0743, 0.1804, 0.3089], ["S", "8g", 0.0769, 0.3343, 0.9473]], "relaxed_in": "r²SCAN", "starting_structure": "a guess, made by putting other elements into another crystal's structure, and relaxing or resizing it with learned potentials"}, "values": {"filled_shells": {"Ba 5p": {"electrons_per_atom": 5.9, "centre_eV": -14.24, "lower_mark_eV": -15.0, "upper_mark_eV": -12.7}, "La 5d": {"electrons_per_atom": 1.8, "centre_eV": null, "lower_mark_eV": null, "upper_mark_eV": -2.2}, "La 4f": {"electrons_per_atom": 0.2, "centre_eV": -3.38, "lower_mark_eV": -5.1, "upper_mark_eV": -0.1}, "S 3p": {"electrons_per_atom": 4.7, "centre_eV": -4.41, "lower_mark_eV": -5.7, "upper_mark_eV": -3.2}}, "states_at_the_fermi_level_per_eV_per_atom": 0.64, "mean_states_per_eV_per_atom_in_ranges_from_the_fermi_level": {"−1.5 to 0 eV": 0.049, "−0.3 to 0 eV": 0.24, "0 to 0.3 eV": 1.09, "0 to 1.5 eV": 3.37}, "shares_at_the_fermi_level_percent": {"La 5d": 61, "La 4f": 23, "S 3p": 6, "Ba 5d": 4, "the rest": 6}, "states_at_the_fermi_level_per_eV_per_atom_of_its_element": {"Ba 5d": 0.39, "La 5d": 1.1, "La 4f": 0.41, "S 3p": 0.066}}, "ground_state": {"method": "r²SCAN", "program": "our DFT code", "energy_above_hull_meV_per_atom": 27, "magnetic_order": "none"}, "notes_on_the_results": {"notes": ["Part of La 5d lies far down, among the s bands, which pull its lower mark down to −13.0 eV, and can pull its centre too, which comes out at −5.33 eV, so neither is given as a value.", "Within 1.5 eV of the Fermi level the density of states, per eV and atom and averaged over about 0.1 eV, is highest (10.65) at +1.25 eV. It stays above half of that from +1.07 to +1.43 eV. Unaveraged, it is under 0.002, as in a gap or a very light band, from about −2.78 to −0.38 eV.", "The remaining notes are on the crystal's structure and ground state.", "The ground state's Fermi level lies about 0.4 eV above a gap of about 2.4 eV, with 1 electron between them for every 14 atoms."]}, "run_times": {"this_property": ["Our DFT code, r²SCAN single point with density of states, 2 runs (14 atoms, 6×6×6 k-mesh, 11×11×11 k-mesh for the density of states): 70 to 79 s each on 16 vCPUs (AMD EPYC).", "Of these, the runs added for the analysis of the shells (methods run: r²SCAN) used 21 vCPU-minutes.", "Of these, the runs added for the analysis of the Fermi level (methods run: r²SCAN) used 19 vCPU-minutes.", "A calculation may also rest on runs that weren't added for it."]}}